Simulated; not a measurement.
{"step": "C2H5* → CH3CH* + H*", "face": "IrSi(011)", "method": "r²SCAN+rVV10 single points in two plane-wave PAW programs, our DFT code and VASP 6.6.1 (at 600 eV, mostly on its GW or hard potentials, with real-space projectors and from a rough start in RPBE), on a saddle and the minima on its two sides, as rev-vdW-DF2 made them from a learned potential's path. They share the slab of 96 atoms, the k-mesh and the smearing. Both values are without spin, so that they can be compared. rev-vdW-DF2 found no moment at the saddle, though r²SCAN may have a lower, magnetic state. The minima needn't be the lowest states of the reactants and products, and a star marks what is adsorbed. This tests the programs, and says nothing of the functional's own error.", "bonded": {"before": "C to 1 Si", "top": "C to 1 Ir and 1 Si; H to 1 Ir", "after": "C to 1 Ir and 1 Si; H to 1 Ir"}, "top_above_the_minimum_before_it_eV": {"our DFT code": 0.987, "VASP": 0.981, "difference": "0.006 eV, 0.6% of their mean size"}, "top_above_the_minimum_after_it_eV": {"our DFT code": 0.159, "VASP": 0.158, "difference": "0.001 eV, 0.6% of their mean size"}, "run_times": ["r²SCAN+rVV10 single point on a slab in our DFT code, with a search for lower electronic states, 3 runs (103 atoms): 141 to 274 s each on 16 vCPUs (AMD EPYC)."]}